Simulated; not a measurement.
{"series": "Adsorption of NH3 on the hydroxylated (100) faces of Si and Ge", "what_changes": "the share of Ge", "about": "These values are gathered from the members' own records, and the series may have further members that aren't given here. A pair of members is compared in the methods that have both. The methods disagree on it if two put it in opposite orders, each by more than any stated margin, and it's otherwise too close to tell if one is within that margin. Signs are counted likewise. A percentage is null where the mean size is within the margin. Agreement between methods doesn't show that they're right.", "quantities": [{"quantity": "adsorption energy, in eV", "methods_and_checks": ["Plane-wave PAW DFT, with one adsorbate in a periodic slab's cell. A learned potential proposed the poses, r²SCAN+rVV10 relaxed the best, and the other functionals took its lowest structure, which they relaxed again on metals and left as it was elsewhere, so another form may be lower in them. Each value is for the lowest structure found in which the adsorbate stays whole, counted from the clean slab and the free adsorbate, and is negative for binding. A member that reacted in every start, or in effect in its lowest structure, is missing. Reactions weren't searched for and no barrier was calculated, so a member with no remark on a lower product may be only metastable too. Members can also differ in their cell, as each one's coverage shows, and unlike surfaces in their slab's thickness and in how fully they're ended."], "members": [{"member": "Si(100)-(2×1), with one OH and one H on each dimer, and every OH on the same side of the row", "note": "0.8 per nm²; hydrogen-bonded; counted from a metastable form of the clean slab; its class is unchecked against measurements", "r²SCAN+rVV10": -0.72, "rev-vdW-DF2": -0.7, "RPBE-D3": -0.66, "HSE06-D3": -0.71, "ωB97M-V": -0.63}, {"member": "Si₀.₅Ge₀.₅(100), with OH on each dimer's Si and H on its Ge, on alternate sides of the row", "note": "0.8 per nm²; hydrogen-bonded; its class is unchecked against measurements", "r²SCAN+rVV10": -0.7, "rev-vdW-DF2": -0.69, "RPBE-D3": -0.64, "HSE06-D3": -0.7, "ωB97M-V": -0.63}, {"member": "Ge(100)-(2×1), with one OH and one H on each dimer, and every OH on the same side of the row", "note": "0.8 per nm²; hydrogen-bonded; its class is unchecked against measurements", "r²SCAN+rVV10": -0.68, "rev-vdW-DF2": -0.66, "RPBE-D3": -0.62, "HSE06-D3": -0.67, "ωB97M-V": -0.6}], "agreement": {"margin": 0.05, "all methods": {"on_each_member's_sign": {"agree": 3, "disagree": 0}, "on_each_pair's_order": {"agree": 0, "disagree": 0, "too_close_to_tell": 3}}, "rev-vdW-DF2 against r²SCAN+rVV10": {"on_each_member's_sign": {"agree": 3, "disagree": 0}, "on_each_pair's_order": {"agree": 0, "disagree": 0, "too_close_to_tell": 3}, "mean_difference": 0.0167, "mean_absolute_difference_as_percent_of_the_mean_size": 2.4, "mean_absolute_difference_in_changes_between_members_as_percent_of_their_mean_size": null}, "RPBE-D3 against r²SCAN+rVV10": {"on_each_member's_sign": {"agree": 3, "disagree": 0}, "on_each_pair's_order": {"agree": 0, "disagree": 0, "too_close_to_tell": 3}, "mean_difference": 0.06, "mean_absolute_difference_as_percent_of_the_mean_size": 8.6, "mean_absolute_difference_in_changes_between_members_as_percent_of_their_mean_size": null}, "HSE06-D3 against r²SCAN+rVV10": {"on_each_member's_sign": {"agree": 3, "disagree": 0}, "on_each_pair's_order": {"agree": 0, "disagree": 0, "too_close_to_tell": 3}, "mean_difference": 0.00667, "mean_absolute_difference_as_percent_of_the_mean_size": 1.0, "mean_absolute_difference_in_changes_between_members_as_percent_of_their_mean_size": null}, "ωB97M-V against r²SCAN+rVV10": {"on_each_member's_sign": {"agree": 3, "disagree": 0}, "on_each_pair's_order": {"agree": 0, "disagree": 0, "too_close_to_tell": 3}, "mean_difference": 0.08, "mean_absolute_difference_as_percent_of_the_mean_size": 11.4, "mean_absolute_difference_in_changes_between_members_as_percent_of_their_mean_size": null}}}]}